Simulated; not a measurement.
{"formula": "Ca4Al3Ge", "space_group": "Pmm2", "property": "Bader charges", "method": {"name": "r²SCAN, with Bader's analysis of the density", "program": "our DFT code", "known_error": "In our tests on over 100 crystals, our DFT code's and VASP's mean charges of an element differed by 0.01 e in the median, and by about 0.3 e at most, in perchlorates, where our DFT code's match a calculation with all the electrons."}, "notes": ["Sites are numbered by element in the order of the structure's list, and are given only where an element's atoms differ by 0.05 e or more.", "A Bader charge is not an oxidation state: in a salt it's usually smaller, and in an alloy it also counts how the atoms share the space.", "Our own script averages the atoms' charges, and gives any maximum of the density on a bond between two like atoms of a non-metal or metalloid to those atoms.", "Electrons between the atoms, as in an electride, count as an atom's unless the density has a maximum there."], "structure": {"cell": {"a": 4.306, "b": 4.489, "c": 11.353}, "sites": [["Ca", "1a", 0, 0, 0], ["Ca", "1b", 0, 0.5, 0.4967], ["Ca", "1c", 0.5, 0, 0.2776], ["Ca", "1d", 0.5, 0.5, 0.7889], ["Al", "1a", 0, 0, 0.7065], ["Al", "1b", 0, 0.5, 0.2019], ["Al", "1c", 0.5, 0, 0.577], ["Ge", "1d", 0.5, 0.5, 0.07]], "relaxed_in": "r²SCAN", "starting_structure": "a guess, made by putting other elements into a known structure and scaling its cell"}, "values": {"mean_charges_e": {"Ca": 1.34, "Al": -1.03, "Ge": -2.28}, "charges_of_unlike_sites_e": {"Al1": -1.34, "Al2": -0.41, "Al3": -1.33}, "mean_basin_volumes_Å3": {"Ca": 16.4, "Al": 37.0, "Ge": 42.9}}, "ground_state": {"method": "r²SCAN", "program": "our DFT code", "energy_above_hull_meV_per_atom": 80, "magnetic_order": "none"}, "run_times": {"this_property": ["Our DFT code, r²SCAN single point with Bader charges (8 atoms, 384 k-points): 28 s on 4 vCPUs (AMD EPYC)."]}}